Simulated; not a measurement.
{"property": "how strain changes a point defect's energies", "host": "rutile GeO2", "formula": "GeO2", "defect": "Ru on a site of Ge", "symbol": "Ru_Ge", "method": "Plane-wave PAW DFT, in a supercell of 144 sites with one k-point away from Γ, Gaussian smearing of 0.01 eV and no symmetry, at 0 K and without vibrations, dispersion or spin–orbit coupling. Each charge starts from its own lowest site, structure and spin, which a search of many sites, rebonded shapes and random moves had found in r²SCAN and HSE06, without strain. HSE06 relaxed the atoms to 0.005 eV/Å without strain, and to 0.01 at each strain of the series. DD-r²SCAN and r²SCAN each moved the atoms again, without strain. Each method has its own lattice and elastic constants, and its cutoff's middle is 510 eV in HSE06, 570 eV in DD-r²SCAN and 570 eV in r²SCAN. DD-r²SCAN is a dielectric-dependent global hybrid on r²SCAN, whose 24.9% of exact exchange is the inverse of r²SCAN's optical permittivity. G₀W₀ gives only the slope of the host's gap, on r²SCAN's orbitals and lattice and among 4×4×4 k-points, and warned that its gap or screening isn't converged. Each relaxed cell was searched for lower electronic states, with an open shell's net spin held. A strained one starts from the unstrained structure and magnetic order, so another form may come lower under strain. Dipoles come from the stress less the perfect supercell's, averaged over the defect's own symmetry. Charged formation energies have Kumagai and Oba's correction, with r²SCAN's static permittivity and its slope in the strain. Their dipoles take the band edge's own slope, in place of the program's estimated offset.", "known_error": "Against measurements, and as a share of their mean size, HSE06 missed the volumes of 12 dopants in Si, Ge, GaAs and diamond by 20% on average, the pressure shifts of 16 levels in Si, Ge, GaAs and InP by 19%, and the traceless dipoles of 6 defects in Si and diamond by 26%, with every clear sign right. Most of those levels' shifts are largely the band's own. No other host was checked, and so no oxide or nitride.", "definitions": "Strain and stress are positive in tension. The conventional cell's a lies along x and its b in the plane of x and y, and tensors are listed as xx, yy, zz, yz, xz and xy. The elastic dipole is minus the formation energy's slope in the strain, with the atoms' chemical potentials fixed. The relaxation volume is that energy's slope in the pressure, where 1 Å³ is 6.24 meV/GPa. It's the crystal's change of volume at a fixed number of sites. An atom's listed neighbours are only its nearest, and may leave out bonds that are over about a tenth longer. A charged defect's values depend on where its electrons go, and have the Fermi level tied to the valence band's top unless they name the conduction band. Where a strain splits either edge, dipoles and slopes take its mean, while the series takes the highest valence state and the lowest conduction one. Under biaxial strain the crystal is a film on the named plane with a free face, and under uniaxial stress a bar along the named direction with free sides, both by linear elasticity. The values hold only for the printed form and its copies under the host's symmetry. Any form on an unlike site or along an unlike bond wasn't strained, though it can lie close in energy and have slopes of the other sign.", "notes": ["All the methods share a supercell and k-point that needn't have the host's symmetry. Where an unpaired electron has nearly equal orbitals to choose from, that can pick one or turn the dipole."], "host_crystal": {"space_group": "P4_2/mnm", "a_b_c_Å": {"HSE06": [4.408, 4.408, 2.861], "DD-r²SCAN": [4.369, 4.369, 2.844], "r²SCAN": [4.412, 4.412, 2.87]}, "volume_per_atom_Å3": {"HSE06": 9.27, "DD-r²SCAN": 9.05, "r²SCAN": 9.31}, "bulk_modulus_GPa": {"HSE06": 244, "DD-r²SCAN": 274, "r²SCAN": 241}, "elastic_constants_in_HSE06_GPa": {"C11": 330, "C12": 179, "C13": 183, "C33": 603, "C44": 158, "C66": 261}, "band_gap_eV": {"HSE06": 3.85, "DD-r²SCAN": 5.43, "r²SCAN": 2.5}, "gap_under_pressure_meV_per_GPa": {"HSE06": 52.8, "DD-r²SCAN": 52.1, "r²SCAN": 51.4, "G₀W₀": 64.3}, "dipole_to_add_per_unit_charge_for_the_conduction_band_in_HSE06_eV": [11.6, 11.6, 20.1, 0.0, 0.0, 0.0]}, "states": [{"charge": 1, "net_spin_μB": 3, "structure_in_HSE06": {"point_group_within_0.04_Å": "mmm", "in_words": "One Ru has 6 O at 1.91 to 1.93 Å, and lies on a site of Ge, which in the perfect crystal has 6 neighbours at a mean 1.88 Å. The largest moments, in μB, are 2.05 on Ru, 0.14 on O, 0.14 on O and 0.14 on O.", "nearest_atoms_Å": ["Ru 0.00 0.00 0.00", "O -0.86 -0.86 -1.47", "O 0.86 0.86 -1.47", "O -0.86 -0.86 1.47", "O 0.86 0.86 1.47", "O -1.37 1.37 0.00", "O 1.37 -1.37 0.00"]}, "Bader_charges_and_volumes_in_HSE06": "Ru +2.31 e and 9.3 Å³; the perfect host's Ge +2.64 e and 5.9 Å³; the perfect host's O -1.32 e and 11.0 Å³", "elastic_dipole_eV": {"HSE06": [6.0, 6.0, 9.0, 0.0, 0.0, 2.3], "DD-r²SCAN": [6.8, 6.8, 10.3, 0.0, 0.0, 2.0], "r²SCAN": [6.5, 6.5, 9.7, 0.0, 0.0, 1.9]}, "relaxation_volume_Å3": {"HSE06": 4.2, "DD-r²SCAN": 4.3, "r²SCAN": 4.6}, "relaxation_volume_with_the_Fermi_level_at_the_conduction_band_Å3": {"HSE06": 12.7, "DD-r²SCAN": 12.7, "r²SCAN": 12.9}, "slopes_of_the_formation_energy": {"meV_per_%_of_biaxial_strain": {"(0 0 1)": {"HSE06": -65, "DD-r²SCAN": -74, "r²SCAN": -70}}, "meV_per_%_of_strain_under_uniaxial_stress": {"[1 0 0]": {"HSE06": -18, "DD-r²SCAN": -19, "r²SCAN": -18}}}}, {"charge": 0, "net_spin_μB": 2, "structure_in_HSE06": {"point_group_within_0.04_Å": "mmm", "in_words": "One Ru has 6 O at 1.94 to 1.95 Å, and lies on a site of Ge, which in the perfect crystal has 6 neighbours at a mean 1.89 Å. The largest moments, in μB, are 1.47 on Ru.", "nearest_atoms_Å": ["Ru 0.00 0.00 0.00", "O -1.37 -1.37 0.00", "O 1.37 1.37 0.00", "O 0.87 -0.87 1.51", "O -0.87 0.87 -1.51", "O -0.87 0.87 1.51", "O 0.87 -0.87 -1.51"]}, "Bader_charges_and_volumes_in_HSE06": "Ru +2.02 e and 10.0 Å³", "elastic_dipole_eV": {"HSE06": [4.8, 4.8, 11.7, 0.0, 0.0, 1.5], "DD-r²SCAN": [5.9, 5.9, 13.1, 0.0, 0.0, 1.7], "r²SCAN": [5.4, 5.4, 12.3, 0.0, 0.0, 1.6]}, "relaxation_volume_Å3": {"HSE06": 3.8, "DD-r²SCAN": 4.2, "r²SCAN": 4.3}, "slopes_of_the_formation_energy": {"meV_per_%_of_biaxial_strain": {"(0 0 1)": {"HSE06": -26, "DD-r²SCAN": -38, "r²SCAN": -33}}, "meV_per_%_of_strain_under_uniaxial_stress": {"[1 0 0]": {"HSE06": -7, "DD-r²SCAN": -10, "r²SCAN": -9}}}}, {"charge": -1, "net_spin_μB": 1, "structure_in_HSE06": {"point_group_within_0.04_Å": "mmm", "in_words": "One Ru has 6 O at 1.98 to 1.99 Å, and lies on a site of Ge, which in the perfect crystal has 6 neighbours at a mean 1.88 Å. The largest moments, in μB, are 0.82 on Ru.", "nearest_atoms_Å": ["Ru 0.00 0.00 0.00", "O -1.40 1.40 0.00", "O 1.40 -1.40 0.00", "O -0.89 -0.89 1.55", "O -0.89 -0.89 -1.55", "O 0.89 0.89 -1.55", "O 0.89 0.89 1.55"]}, "Bader_charges_and_volumes_in_HSE06": "Ru +1.67 e and 10.9 Å³", "elastic_dipole_eV": {"HSE06": [7.9, 7.9, 14.9, 0.0, 0.0, -2.1], "DD-r²SCAN": [9.5, 9.5, 16.3, 0.0, 0.0, -2.5], "r²SCAN": [8.3, 8.3, 15.5, 0.0, 0.0, -2.1]}, "relaxation_volume_Å3": {"HSE06": 5.8, "DD-r²SCAN": 6.2, "r²SCAN": 6.3}, "relaxation_volume_with_the_Fermi_level_at_the_conduction_band_Å3": {"HSE06": -2.6, "DD-r²SCAN": -2.1, "r²SCAN": -2.0}, "slopes_of_the_formation_energy": {"meV_per_%_of_biaxial_strain": {"(0 0 1)": {"HSE06": -66, "DD-r²SCAN": -90, "r²SCAN": -72}}, "meV_per_%_of_strain_under_uniaxial_stress": {"[1 0 0]": {"HSE06": -18, "DD-r²SCAN": -24, "r²SCAN": -19}}}}], "levels": [{"transition": "(+1/0)", "above_the_valence_band_eV": {"HSE06": 0.88, "DD-r²SCAN": 1.45, "r²SCAN": 0.31}, "growth_of_its_distance_from_the_valence_band_meV_per_GPa": {"HSE06": -2, "DD-r²SCAN": -1, "r²SCAN": -2}, "growth_of_its_distance_from_the_conduction_band_meV_per_GPa": {"HSE06": 55, "DD-r²SCAN": 53, "r²SCAN": 53}}, {"transition": "(0/-1)", "above_the_valence_band_eV": {"HSE06": 2.92, "DD-r²SCAN": 3.55, "r²SCAN": 2.26}, "growth_of_its_distance_from_the_valence_band_meV_per_GPa": {"HSE06": 12, "DD-r²SCAN": 13, "r²SCAN": 12}, "growth_of_its_distance_from_the_conduction_band_meV_per_GPa": {"HSE06": 40, "DD-r²SCAN": 39, "r²SCAN": 39}}], "agreement_of_the_methods": "Each of the defect's volumes and slopes has 3 methods. Of the 14 that aren't close to zero, they agree on every sign, and their range is a median 10% of the largest size. They agree on the order of the charges' volumes.", "series_in_HSE06": {"hydrostatic_pressure": {"volume_change_%": [-1.5, 0.0, 1.5], "pressure_GPa": [3.84, 0.0, -3.49], "band_gap_eV": [4.052, 3.854, 3.665], "charge_+1": {"change_in_formation_energy_meV": [99, 0, -95], "the_same_at_the_conduction_band_meV": [298, 0, -284], "mean_distance_from_Ru_to_its_6_nearest_O_Å": [1.909, 1.916, 1.922]}, "charge_0": {"change_in_formation_energy_meV": [91, 0, -84], "mean_distance_from_Ru_to_its_6_nearest_O_Å": [1.939, 1.947, 1.954]}, "charge_-1": {"change_in_formation_energy_meV": [139, 0, -130], "mean_distance_from_Ru_to_its_6_nearest_O_Å": [1.979, 1.988, 1.996]}, "(+1/0)_above_the_valence_band_eV": [0.873, 0.882, 0.893], "(0/-1)_above_the_valence_band_eV": [2.966, 2.918, 2.872]}, "biaxial_strain_on_(0 0 1)": {"strain_%": [-2.0, -1.0, 0.0, 1.0, 2.0], "stress_GPa": [-8.97, -4.23, 0.0, 3.73, 6.98], "volume_change_per_unit_strain": 1.39, "band_gap_eV": [4.126, 3.977, 3.854, 3.756, 3.685], "rise_of_the_valence_top_beyond_its_mean_slope_meV": [-15, -4, 0, -4, -15], "charge_+1": {"change_in_formation_energy_meV": [135, 67, 0, -65, -126], "the_same_at_the_conduction_band_meV": [407, 190, 0, -163, -295], "mean_distance_from_Ru_to_its_6_nearest_O_Å": [1.905, 1.91, 1.916, 1.921, 1.926]}, "charge_0": {"change_in_formation_energy_meV": [81, 33, 0, -18, -22], "mean_distance_from_Ru_to_its_6_nearest_O_Å": [1.934, 1.941, 1.947, 1.953, 1.958]}, "charge_-1": {"change_in_formation_energy_meV": [181, 79, 0, -55, -88], "mean_distance_from_Ru_to_its_6_nearest_O_Å": [1.973, 1.981, 1.988, 1.995, 2.001]}, "(+1/0)_above_the_valence_band_eV": [0.827, 0.848, 0.882, 0.928, 0.987], "(0/-1)_above_the_valence_band_eV": [3.018, 2.963, 2.918, 2.881, 2.852]}, "uniaxial_stress_along_[1 0 0]": {"strain_%": [-1.0, 0.0, 1.0], "stress_GPa": [-2.19, 0.0, 2.19], "volume_change_per_unit_strain": 0.38, "band_gap_eV": [3.891, 3.854, 3.829], "rise_of_the_valence_top_beyond_its_mean_slope_meV": [-7, 0, -6], "charge_+1": {"change_in_formation_energy_meV": [10, 0, -26], "the_same_at_the_conduction_band_meV": [47, 0, -50], "mean_distance_from_Ru_to_its_6_nearest_O_Å": [1.914, 1.916, 1.917]}, "charge_0": {"change_in_formation_energy_meV": [7, 0, -7], "mean_distance_from_Ru_to_its_6_nearest_O_Å": [1.945, 1.947, 1.948]}, "charge_-1": {"change_in_formation_energy_meV": [24, 0, -13], "mean_distance_from_Ru_to_its_6_nearest_O_Å": [1.986, 1.988, 1.99]}, "(+1/0)_above_the_valence_band_eV": [0.879, 0.882, 0.9], "(0/-1)_above_the_valence_band_eV": [2.935, 2.918, 2.912]}}, "run_times": ["HSE06 relaxation and search for lower states of the perfect supercell, in the DFT code (144 atoms): 21 s on one H200.", "HSE06 relaxation and search for lower states, in the DFT code, 3 runs (144 atoms): 552 to 3,080 s each on 16 vCPUs (AMD EPYC, Intel Xeon).", "HSE06 relaxations and searches for lower states under strain of the perfect supercell, in the DFT code, 2 runs (144 atoms): 35 to 42 s each on one H200.", "HSE06 relaxations and searches for lower states under strain of the perfect supercell, in the DFT code (144 atoms): 75 s on one H100.", "HSE06 relaxations and searches for lower states under strain, in the DFT code, 3 runs (144 atoms): 4,745 to 7,909 s each on 16 vCPUs (AMD EPYC, Intel Xeon).", "DD-r²SCAN relaxation and search for lower states of the perfect supercell, in the DFT code (144 atoms): 28 s on one H200.", "DD-r²SCAN relaxation and search for lower states, in the DFT code, 3 runs (144 atoms): 1,596 to 2,664 s each on 16 vCPUs (AMD EPYC 9755, Intel Xeon).", "r²SCAN relaxation and search for lower states of the perfect supercell, in the DFT code (144 atoms): 155 s on 8 vCPUs (Intel Xeon).", "r²SCAN relaxation and search for lower states, in the DFT code, 3 runs (144 atoms): 215 to 528 s each on 8 vCPUs (AMD EPYC, Intel Xeon)."]}